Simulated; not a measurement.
{"material": "Ima2 Ca₂Ga₂O₅(010) on F-43m SiC(110)", "family": "junctions of semiconductors and insulators", "design": {"substrate": "SiC", "film": "Ca2Ga2O5", "fit": 1}, "method": "One abrupt interface between two stoichiometric slabs in vacuum, at 0 K, with the film strained to the substrate. Indices are on the axes of each space group's standard setting. Each crystal was relaxed beforehand in r²SCAN+rVV10 in VASP. The learned potential PET-MAD ranked its faces and endings, and with D3 chose the arrangement, and but for magnetic metals and some other magnets set the film's thinning and inner displacements and each slab's far face, which DFT holds as they are. r²SCAN+rVV10 in our DFT code (PAW, 480 eV, dipole correction) relaxed up to 6 Å on each side of the interface, and the same atoms of each slab alone, for up to three pairs of endings. The values are those of the pair with the highest work of separation less the cost of its two cuts, which is the potential's less what the bare slabs gain in DFT. Band edges are those of the unstrained bulk crystals in HSE06, plus any spin–orbit shift from r²SCAN in VASP, lined up by the atoms' potentials in each slab's middle, and followed to the interface along any field there.", "check_against_measurements": {"summary": "The valence offsets were compared with published measurements on 103 pairs, whatever face was measured, and the conduction offsets on 40, many of them derived from measured gaps. They were 0.91 and 0.93 eV off (root mean square). Half of the valence offsets were within 0.38 eV, but 19 missed by over 1 eV, and the worst by 3.9 eV. Sorted afterwards, those with a face that is said to be made neutral by a partly filled plane, or with a warning of a field, did no better than predicting no change, and those with a gap of over 6 eV were about 1.2 eV off. The work and the dipole are unchecked. About a fifth of the library was added after this comparison: most of its magnets, ordered alloys and semimetals, every crystal of over 24 atoms, and those with Pr, Nd or a noble gas.", "properties": {"valence offset": {"bar": "missed, with a mean error in a change of 0.92 eV, against a bar of 0.35 and 1.76 for predicting no change", "least_change_taken_as_resolved": "0.95 eV"}, "conduction offset": {"bar": "missed, with a mean error in a change of 0.70 eV, against a bar of 0.35 and 1.42 for predicting no change", "least_change_taken_as_resolved": "0.95 eV"}}}, "known_limit": "Our DFT code often warns that a k-mesh, which is shifted off Γ, lacks the crystal's symmetry. For 107 bulk crystals with that warning, the HSE06 gaps were within 0.1 eV of VASP's. Its effect on the slabs is untested.", "warnings": ["Nothing tests how far the two crystals would react in time, or whether this interface could be grown. Other faces, endings or oxygen contents can give very different values."], "caution": "Some of these results are doubtful; see the notes after them.", "substrate": {"formula": "SiC", "space_group": "F-43m", "lattice_lengths_A": [4.35, 4.35, 4.35], "face": "(110)", "cells_in_the_ending": 1, "outer_planes_before_relaxing": "SiC, SiC at 1.5 Å", "on_the_relaxed_bare_face": "each element's outermost atom lies at a depth of 0.0 Å for C and 0.2 Å for Si", "hse06_gap_eV": 2.22, "r2scan_rvv10_gap_without_spin_orbit_coupling_eV": 1.68, "spin_orbit_coupling_included": false, "bare_ionisation_energy_eV": 6.71, "bare_electron_affinity_eV": 4.49}, "film": {"formula": "Ca2Ga2O5", "space_group": "Ima2", "lattice_lengths_A": [14.574, 5.57, 5.346], "face": "(010)", "cells_in_the_ending": 1, "outer_planes_before_relaxing": "O₂, GaO₃ at 0.9 Å, Ca₄Ga₂ at 1.4 Å, GaO₃ at 1.8 Å (the cut goes through a plane of O₄, and leaves it partly filled, with O₂)", "on_the_relaxed_bare_face": "each element's outermost atom lies at a depth of 0.0 Å for O, 1.0 Å for Ca and 1.0 Å for Ga", "note": "The lattice lengths are the unstrained crystal's, and the bare levels the strained film's.", "hse06_gap_eV": 4.0, "r2scan_rvv10_gap_without_spin_orbit_coupling_eV": 2.94, "spin_orbit_coupling_included": true, "bare_ionisation_energy_eV": 7.32, "bare_electron_affinity_eV": 3.31}, "fit": "1 cell of Ca₂Ga₂O₅(010) on 6 of SiC(110), with [001] along [1-1-2], in 80.3 Å² and 270 atoms; the film is strained by +3.4% and −0.3% in the plane and −1.4% along its normal", "values": {"valence_offset_eV": -1.41, "conduction_offset_eV": 0.37, "work_of_separation_J_per_m2": 3.34, "shortest_distance_across_A": 1.64, "interface_dipole_eV": -0.81, "alignment": "straddling (type I), with the lower conduction edge in SiC and the higher valence edge in SiC"}, "standard_errors": {"work_of_separation_J_per_m2": 0.07, "valence_offset_eV": 0.45, "conduction_offset_eV": 0.45, "interface_dipole_eV": 0.51, "shortest_distance_across_A": 0.01}, "definitions": {"valence_offset_eV": "The film's valence edge less the substrate's.", "conduction_offset_eV": "The film's conduction edge less the substrate's.", "work_of_separation_J_per_m2": "The energy to part the interface into two relaxed slabs, with the film still strained.", "shortest_distance_across_A": "The shortest distance between an atom of the substrate and one of the film.", "interface_dipole_eV": "How far joining raises the film's levels against the substrate's, from where a common vacuum level puts them.", "standard_errors": "Rough allowances for tied endings, a field in a slab, charge in r²SCAN's bands or a semimetal's gap on the k-mesh. They aren't statistical, and leave out the method's own error."}, "search": ["the learned potential PET-MAD, with D3's dispersion, relaxed 64 placings of 3 pairs of endings, and has a work of separation of 3.34 J/m² for this one", "SiC ends, before relaxing and in one cell of its face, in SiC, SiC at 1.5 Å", "Ca₂Ga₂O₅ ends, before relaxing and in one cell of its face, in O₂, GaO₃ at 0.9 Å, Ca₄Ga₂ at 1.4 Å, GaO₃ at 1.8 Å (the cut goes through a plane of O₄, and leaves it partly filled, with O₂)"], "other_endings": ["in the same DFT with Ca₂Ga₂O₅ ending in O₂, GaO₃ at 1.0 Å, Ca₄Ga₂ at 1.4 Å, GaO₃ at 1.9 Å (the cut goes through a plane of O₄, and leaves it partly filled, with O₂), which ranks 0.10 J/m² behind: valence offset −1.95 eV, conduction offset −0.17 eV, dipole −1.38 eV and work of separation 3.25 J/m², with a bare ionisation energy of 7.28 eV for Ca₂Ga₂O₅ and O–Si nearest across (its joined cell's furthest atom, of O, moved 1.10 Å; less sure, for states deep in a bare slab's gap)", "in the same DFT with Ca₂Ga₂O₅ ending in O₂, GaO₃ at 1.0 Å, Ca₄Ga₂ at 1.4 Å, GaO₃ at 1.9 Å (the cut goes through a plane of O₄, and leaves it partly filled, with O₂), which ranks 0.14 J/m² behind: valence offset −2.31 eV, conduction offset −0.53 eV, dipole −1.84 eV and work of separation 3.19 J/m², with a bare ionisation energy of 7.19 eV for Ca₂Ga₂O₅ and O–Si nearest across (its joined cell's furthest atom, of O, moved 1.44 Å; less sure, for states deep in a bare slab's gap and a rearranged joined cell)", "another pair of endings ties with the first, in this ranking or in the potential's alone, so its values could have come first"], "bonding": "shortest distance across 1.64 Å (O–Si, the film's atom first); contacts within 1.17 times their covalent radii and 0.7 Å of both atoms' shortest: O–Si 6.2 per nm² at 1.64–1.75 Å, Ga–C 5.0 per nm² at 1.96–2.23 Å, Ca–C 2.5 per nm² at 2.46–2.49 Å", "structure": {"cell_A": [[3.076, 4.35, 0.0], [-12.305, 8.701, 0.0], [0.0, 0.0, 50.4]], "symbols": "Si C Si C Si C Si C Si C Si C Si C Si C Si C Si C Si C Si C Si C Si C Si C Si C Si C Si C Si C Si C Si C Si C Si C Si C Si C Si C Si C Si C Si C Si C Si C Si C Si C Si C Si C Si C Si C Si C Si C Si C Si C Si C Si C Si C Si C Si C Si C Si C Si C Si C Si C Si C Si C Si C Si C Si C Si C Si C Si C Si C Si C Si C Si C Si C Si C Si C Si C Si C Si C Si C Si C Si C O O O O O Ga Ca Ca Ga Ga Ca Ca Ga O O O O O O O O O O Ga Ca Ca Ga Ga Ca Ca Ga O O O O O O O O O O Ga Ca Ca Ga Ga Ca Ca Ga O O O O O O O O O O Ga Ca Ca Ga Ga Ca Ca Ga O O O O O O O O O O Ga Ca Ca Ga Ga Ca Ca Ga O O O O O O O O O O Ga Ca Ca Ga Ga Ca Ca Ga O O O O O O O O O O Ga Ca Ca Ga Ga Ca Ca Ga O O O O O", "substrate_atoms": 144, "positions_from_the_learned_potential_A": [[-7.69, 10.65, 7.08], [-9.23, 9.83, 6.84], [-9.23, 8.7, 8.31], [-10.77, 7.64, 8.35], [-7.69, 10.87, 9.92], [-9.23, 9.79, 9.89], [-9.23, 8.7, 11.43], [-10.77, 7.62, 11.44], [-7.69, 10.88, 12.97], [-9.23, 9.79, 12.97], [-9.23, 8.7, 14.51], [-10.77, 7.61, 14.51], [-7.69, 10.88, 16.05], [-9.23, 9.79, 16.05], [-9.23, 8.7, 17.59], [-10.77, 7.61, 17.59], [-7.7, 10.89, 19.14], [-9.22, 9.79, 19.11], [-9.23, 8.71, 20.64], [-10.76, 7.61, 20.69], [-7.72, 10.91, 22.28], [-9.21, 9.79, 22.16], [-9.24, 8.68, 23.62], [-10.78, 7.68, 23.79], [-4.62, 6.3, 7.08], [-6.15, 5.48, 6.84], [-6.15, 4.35, 8.31], [-4.62, 7.64, 8.35], [-4.62, 6.52, 9.92], [-6.15, 5.43, 9.89], [-6.15, 4.35, 11.43], [-4.62, 7.62, 11.44], [-4.61, 6.53, 12.97], [-6.15, 5.44, 12.97], [-6.15, 4.35, 14.51], [-4.61, 7.61, 14.51], [-4.61, 6.53, 16.05], [-6.15, 5.44, 16.05], [-6.15, 4.35, 17.59], [-4.61, 7.61, 17.59], [-4.61, 6.53, 19.12], [-6.15, 5.44, 19.13], [-6.14, 4.35, 20.67], [-4.61, 7.62, 20.65], [-4.6, 6.52, 22.2], [-6.14, 5.45, 22.22], [-3.09, 8.68, 23.75], [-4.6, 7.65, 23.68], [-7.69, 6.3, 7.08], [-6.15, 9.83, 6.84], [-6.15, 8.7, 8.31], [-7.69, 7.64, 8.35], [-7.69, 6.52, 9.92], [-6.15, 9.79, 9.89], [-6.15, 8.7, 11.43], [-7.69, 7.62, 11.44], [-7.69, 6.53, 12.97], [-6.15, 9.79, 12.97], [-6.15, 8.7, 14.51], [-7.69, 7.61, 14.51], [-7.69, 6.53, 16.05], [-6.15, 9.79, 16.05], [-6.15, 8.7, 17.59], [-7.69, 7.61, 17.59], [-7.68, 6.52, 19.12], [-6.16, 9.8, 19.12], [-6.15, 8.7, 20.62], [-7.68, 7.61, 20.66], [-7.67, 6.51, 22.19], [-6.16, 9.84, 22.2], [-6.11, 8.48, 23.4], [-7.67, 7.63, 23.73], [-1.54, 6.3, 7.08], [-3.08, 5.48, 6.84], [-3.08, 4.35, 8.31], [-4.62, 3.29, 8.35], [-1.54, 6.52, 9.92], [-3.08, 5.43, 9.89], [-3.08, 4.35, 11.43], [-4.62, 3.27, 11.44], [-1.54, 6.53, 12.97], [-3.08, 5.44, 12.97], [-3.08, 4.35, 14.51], [-1.54, 7.61, 14.51], [-1.54, 6.53, 16.05], [-3.08, 5.44, 16.05], [-3.08, 4.35, 17.59], [-1.54, 7.61, 17.59], [-1.54, 6.53, 19.14], [-3.08, 5.44, 19.12], [-3.08, 4.35, 20.65], [-1.54, 7.61, 20.71], [-1.54, 6.51, 22.3], [-3.07, 5.45, 22.17], [-3.1, 4.31, 23.61], [-4.63, 3.29, 23.83], [-10.77, 10.65, 7.08], [-0.0, 1.13, 6.84], [-0.0, 0.0, 8.31], [1.54, 3.29, 8.35], [-10.77, 10.87, 9.92], [-0.0, 1.08, 9.89], [-0.0, 0.0, 11.43], [1.54, 3.27, 11.44], [-10.77, 10.88, 12.97], [0.0, 1.09, 12.97], [-12.3, 8.7, 14.51], [1.54, 3.26, 14.51], [-10.77, 10.88, 16.05], [0.0, 1.09, 16.05], [-9.23, 13.05, 17.59], [1.54, 3.26, 17.59], [1.53, 2.17, 19.11], [0.0, 1.08, 19.12], [3.07, 4.35, 20.66], [1.54, 3.26, 20.62], [-10.75, 10.88, 22.19], [0.0, 1.1, 22.18], [3.04, 4.33, 23.71], [1.59, 3.25, 23.63], [-1.54, 1.95, 7.08], [-0.0, 5.48, 6.84], [-0.0, 4.35, 8.31], [-1.54, 3.29, 8.35], [-1.54, 2.17, 9.92], [-0.0, 5.43, 9.89], [-0.0, 4.35, 11.43], [-1.54, 3.27, 11.44], [-1.54, 2.18, 12.97], [0.0, 5.44, 12.97], [0.0, 4.35, 14.51], [-1.54, 3.26, 14.51], [-1.54, 2.18, 16.05], [0.0, 5.44, 16.05], [0.0, 4.35, 17.59], [-1.54, 3.26, 17.59], [-1.54, 2.17, 19.11], [-0.0, 5.44, 19.12], [-0.0, 4.34, 20.64], [-1.55, 3.26, 20.63], [-1.55, 2.14, 22.14], [-0.02, 5.42, 22.2], [0.05, 4.17, 23.62], [-1.56, 3.24, 23.65], [-9.77, 9.41, 43.56], [-3.68, 5.1, 43.56], [-6.42, 7.69, 43.07], [-3.0, 2.3, 42.83], [-0.33, 0.42, 42.83], [-7.43, 6.28, 42.65], [-1.66, 5.07, 42.58], [1.82, 2.6, 42.58], [-4.24, 3.79, 42.45], [-10.81, 8.43, 42.45], [-4.4, 7.01, 42.47], [-7.73, 9.38, 42.47], [-1.38, 1.76, 42.15], [-6.52, 4.81, 42.2], [-9.12, 6.66, 42.21], [-0.3, 3.3, 41.86], [-10.24, 9.35, 40.93], [-3.58, 4.64, 40.93], [-2.18, 6.95, 41.31], [-8.54, 11.44, 41.3], [1.28, 5.53, 40.4], [-7.55, 8.95, 40.13], [-4.86, 7.04, 40.12], [0.19, 3.99, 40.13], [-9.39, 7.24, 39.95], [-5.86, 4.74, 39.95], [-9.15, 10.3, 39.76], [-3.06, 5.99, 39.76], [0.24, 0.41, 39.58], [-3.2, 2.84, 39.58], [-5.97, 8.33, 39.41], [1.34, 2.79, 39.39], [-1.31, 4.69, 39.38], [-4.88, 9.87, 39.11], [-2.41, 7.17, 38.4], [-8.25, 11.3, 38.4], [-9.79, 9.12, 38.37], [-3.94, 5.0, 38.36], [-6.41, 7.7, 37.67], [-2.9, 2.44, 37.37], [-0.24, 0.54, 37.37], [-7.5, 6.16, 37.38], [-1.66, 5.08, 37.14], [1.83, 2.59, 37.14], [-4.56, 3.79, 37.01], [-10.71, 8.14, 37.01], [-4.32, 6.94, 36.88], [-7.81, 9.43, 36.88], [-1.34, 1.81, 36.64], [-6.4, 4.89, 36.65], [-9.06, 6.79, 36.65], [-0.26, 3.35, 36.36], [-10.1, 9.35, 35.66], [-3.64, 4.77, 35.66], [-2.1, 6.95, 35.62], [-8.56, 11.52, 35.62], [1.28, 5.53, 34.92], [-7.52, 8.96, 34.63], [-4.86, 7.06, 34.63], [0.2, 3.99, 34.63], [-9.35, 7.25, 34.39], [-5.86, 4.77, 34.39], [-9.18, 10.31, 34.27], [-3.02, 5.96, 34.27], [0.29, 0.42, 34.14], [-3.2, 2.9, 34.14], [-5.96, 8.34, 33.9], [1.29, 2.71, 33.91], [-1.37, 4.61, 33.9], [-4.87, 9.88, 33.61], [-2.41, 7.17, 32.91], [-8.25, 11.3, 32.91], [-9.79, 9.12, 32.88], [-3.94, 5.0, 32.87], [-6.41, 7.7, 32.18], [-2.9, 2.44, 31.88], [-0.24, 0.54, 31.88], [-7.5, 6.16, 31.89], [-1.66, 5.08, 31.65], [1.83, 2.59, 31.65], [-4.56, 3.79, 31.52], [-10.71, 8.14, 31.52], [-4.32, 6.94, 31.39], [-7.81, 9.43, 31.39], [-1.34, 1.81, 31.15], [-6.4, 4.89, 31.16], [-9.06, 6.79, 31.16], [-0.26, 3.35, 30.87], [-10.16, 9.4, 30.19], [-3.58, 4.76, 30.23], [-2.12, 7.01, 30.08], [-8.57, 11.53, 30.03], [1.34, 5.51, 29.42], [-7.55, 8.96, 28.96], [-4.82, 6.94, 29.11], [0.22, 4.01, 29.2], [-9.17, 7.15, 28.84], [-5.88, 4.79, 28.91], [-9.4, 10.41, 28.75], [-3.06, 5.97, 28.82], [-11.99, 9.05, 28.64], [-3.2, 2.91, 28.8], [-5.87, 8.28, 28.45], [1.17, 2.73, 28.31], [-1.33, 4.75, 28.63], [-4.82, 9.74, 28.37], [-2.32, 7.08, 27.22], [-8.62, 11.5, 27.15], [-9.98, 9.1, 27.47], [-3.97, 4.91, 27.48], [-6.34, 7.64, 26.66], [-2.54, 2.77, 26.58], [-0.12, 0.89, 25.19], [-7.43, 6.62, 25.5], [-1.56, 4.98, 26.47], [1.69, 2.42, 25.96], [-4.22, 3.65, 26.01], [-10.42, 7.93, 25.91], [-4.32, 6.83, 26.04], [-7.69, 9.44, 26.56], [-1.71, 1.98, 25.13], [-6.28, 5.16, 25.22], [-9.09, 6.65, 26.29], [0.14, 4.94, 25.09], [-9.31, 9.47, 25.05], [-3.21, 5.14, 25.02]], "relaxed_positions_A": [[-7.69, 10.65, 7.08], [-9.23, 9.83, 6.84], [-9.23, 8.7, 8.31], [-10.77, 7.64, 8.35], [-7.69, 10.87, 9.92], [-9.23, 9.79, 9.89], [-9.23, 8.7, 11.43], [-10.77, 7.62, 11.44], [-7.69, 10.88, 12.97], [-9.23, 9.79, 12.97], [-9.23, 8.7, 14.51], [-10.77, 7.61, 14.51], [-7.69, 10.88, 16.05], [-9.23, 9.79, 16.05], [-9.23, 8.7, 17.59], [-10.77, 7.61, 17.59], [-7.7, 10.89, 19.14], [-9.23, 9.79, 19.12], [-9.23, 8.7, 20.65], [-10.77, 7.61, 20.7], [-7.72, 10.9, 22.28], [-9.21, 9.79, 22.17], [-9.25, 8.69, 23.64], [-10.78, 7.67, 23.81], [-4.62, 6.3, 7.08], [-6.15, 5.48, 6.84], [-6.15, 4.35, 8.31], [-4.62, 7.64, 8.35], [-4.62, 6.52, 9.92], [-6.15, 5.43, 9.89], [-6.15, 4.35, 11.43], [-4.62, 7.62, 11.44], [-4.61, 6.53, 12.97], [-6.15, 5.44, 12.97], [-6.15, 4.35, 14.51], [-4.61, 7.61, 14.51], [-4.61, 6.53, 16.05], [-6.15, 5.44, 16.05], [-6.15, 4.35, 17.59], [-4.61, 7.61, 17.59], [-4.61, 6.53, 19.12], [-6.15, 5.44, 19.13], [-6.14, 4.35, 20.68], [-4.61, 7.61, 20.66], [-4.6, 6.53, 22.22], [-6.14, 5.45, 22.23], [-3.09, 8.69, 23.75], [-4.6, 7.66, 23.7], [-7.69, 6.3, 7.08], [-6.15, 9.83, 6.84], [-6.15, 8.7, 8.31], [-7.69, 7.64, 8.35], [-7.69, 6.52, 9.92], [-6.15, 9.79, 9.89], [-6.15, 8.7, 11.43], [-7.69, 7.62, 11.44], [-7.69, 6.53, 12.97], [-6.15, 9.79, 12.97], [-6.15, 8.7, 14.51], [-7.69, 7.61, 14.51], [-7.69, 6.53, 16.05], [-6.15, 9.79, 16.05], [-6.15, 8.7, 17.59], [-7.69, 7.61, 17.59], [-7.68, 6.52, 19.12], [-6.15, 9.8, 19.13], [-6.14, 8.7, 20.63], [-7.68, 7.61, 20.67], [-7.67, 6.52, 22.2], [-6.16, 9.84, 22.22], [-6.11, 8.5, 23.43], [-7.67, 7.65, 23.76], [-1.54, 6.3, 7.08], [-3.08, 5.48, 6.84], [-3.08, 4.35, 8.31], [-4.62, 3.29, 8.35], [-1.54, 6.52, 9.92], [-3.08, 5.43, 9.89], [-3.08, 4.35, 11.43], [-4.62, 3.27, 11.44], [-1.54, 6.53, 12.97], [-3.08, 5.44, 12.97], [-3.08, 4.35, 14.51], [-1.54, 7.61, 14.51], [-1.54, 6.53, 16.05], [-3.08, 5.44, 16.05], [-3.08, 4.35, 17.59], [-1.54, 7.61, 17.59], [-1.54, 6.53, 19.15], [-3.08, 5.44, 19.12], [-3.08, 4.35, 20.65], [-1.54, 7.61, 20.71], [-1.54, 6.51, 22.3], [-3.08, 5.45, 22.18], [-3.1, 4.31, 23.63], [-4.63, 3.29, 23.84], [-10.77, 10.65, 7.08], [-0.0, 1.13, 6.84], [-0.0, 0.0, 8.31], [1.54, 3.29, 8.35], [-10.77, 10.87, 9.92], [-0.0, 1.08, 9.89], [-0.0, 0.0, 11.43], [1.54, 3.27, 11.44], [-10.77, 10.88, 12.97], [0.0, 1.09, 12.97], [-12.3, 8.7, 14.51], [1.54, 3.26, 14.51], [-10.77, 10.88, 16.05], [0.0, 1.09, 16.05], [-9.23, 13.05, 17.59], [1.54, 3.26, 17.59], [1.53, 2.18, 19.12], [0.0, 1.08, 19.12], [3.07, 4.35, 20.67], [1.54, 3.26, 20.64], [-10.75, 10.88, 22.2], [0.0, 1.1, 22.2], [3.04, 4.33, 23.72], [1.58, 3.25, 23.64], [-1.54, 1.95, 7.08], [-0.0, 5.48, 6.84], [-0.0, 4.35, 8.31], [-1.54, 3.29, 8.35], [-1.54, 2.17, 9.92], [-0.0, 5.43, 9.89], [-0.0, 4.35, 11.43], [-1.54, 3.27, 11.44], [-1.54, 2.18, 12.97], [0.0, 5.44, 12.97], [0.0, 4.35, 14.51], [-1.54, 3.26, 14.51], [-1.54, 2.18, 16.05], [0.0, 5.44, 16.05], [0.0, 4.35, 17.59], [-1.54, 3.26, 17.59], [-1.54, 2.17, 19.12], [-0.0, 5.44, 19.13], [-0.0, 4.34, 20.66], [-1.55, 3.26, 20.64], [-1.55, 2.15, 22.16], [-0.02, 5.42, 22.22], [0.05, 4.18, 23.64], [-1.56, 3.25, 23.67], [-9.78, 9.41, 43.55], [-3.69, 5.1, 43.55], [-6.43, 7.69, 43.06], [-3.0, 2.3, 42.82], [-0.33, 0.42, 42.82], [-7.43, 6.28, 42.64], [-1.66, 5.07, 42.58], [1.82, 2.61, 42.57], [-4.25, 3.79, 42.44], [-10.82, 8.44, 42.44], [-4.4, 7.02, 42.46], [-7.74, 9.38, 42.46], [-1.38, 1.76, 42.14], [-6.52, 4.81, 42.19], [-9.12, 6.66, 42.2], [-0.3, 3.3, 41.85], [-10.25, 9.35, 40.92], [-3.58, 4.64, 40.92], [-2.18, 6.95, 41.3], [-8.54, 11.44, 41.3], [1.28, 5.53, 40.4], [-7.55, 8.95, 40.12], [-4.86, 7.04, 40.12], [0.19, 3.99, 40.12], [-9.39, 7.24, 39.94], [-5.86, 4.74, 39.94], [-9.15, 10.3, 39.75], [-3.06, 5.99, 39.75], [0.24, 0.41, 39.57], [-3.2, 2.84, 39.57], [-5.97, 8.33, 39.4], [1.34, 2.8, 39.38], [-1.32, 4.69, 39.38], [-4.88, 9.87, 39.1], [-2.41, 7.17, 38.4], [-8.26, 11.3, 38.39], [-9.79, 9.13, 38.36], [-3.95, 5.0, 38.35], [-6.42, 7.7, 37.66], [-2.91, 2.44, 37.37], [-0.25, 0.54, 37.36], [-7.5, 6.16, 37.37], [-1.66, 5.08, 37.13], [1.83, 2.59, 37.13], [-4.57, 3.79, 37.0], [-10.72, 8.14, 37.0], [-4.33, 6.94, 36.88], [-7.82, 9.43, 36.88], [-1.35, 1.81, 36.64], [-6.4, 4.89, 36.65], [-9.06, 6.79, 36.64], [-0.26, 3.35, 36.35], [-10.1, 9.35, 35.65], [-3.64, 4.77, 35.65], [-2.1, 6.95, 35.61], [-8.56, 11.52, 35.61], [1.28, 5.53, 34.91], [-7.52, 8.96, 34.62], [-4.86, 7.06, 34.62], [0.19, 3.99, 34.63], [-9.35, 7.25, 34.38], [-5.86, 4.77, 34.39], [-9.18, 10.31, 34.26], [-3.03, 5.96, 34.26], [0.29, 0.42, 34.13], [-3.2, 2.9, 34.13], [-5.96, 8.34, 33.89], [1.29, 2.71, 33.9], [-1.37, 4.61, 33.9], [-4.88, 9.88, 33.6], [-2.41, 7.17, 32.91], [-8.26, 11.3, 32.9], [-9.79, 9.13, 32.87], [-3.95, 5.0, 32.86], [-6.42, 7.7, 32.17], [-2.91, 2.44, 31.88], [-0.25, 0.54, 31.87], [-7.5, 6.16, 31.88], [-1.66, 5.08, 31.64], [1.83, 2.59, 31.64], [-4.57, 3.79, 31.51], [-10.72, 8.14, 31.51], [-4.33, 6.94, 31.38], [-7.82, 9.43, 31.39], [-1.35, 1.81, 31.15], [-6.4, 4.89, 31.15], [-9.06, 6.79, 31.15], [-0.26, 3.35, 30.86], [-10.15, 9.42, 30.21], [-3.58, 4.78, 30.24], [-2.12, 7.01, 30.1], [-8.57, 11.54, 30.05], [1.34, 5.51, 29.43], [-7.55, 8.97, 28.97], [-4.83, 6.95, 29.13], [0.21, 4.01, 29.19], [-9.18, 7.14, 28.81], [-5.87, 4.78, 28.89], [-9.37, 10.4, 28.75], [-3.06, 5.97, 28.81], [-11.98, 9.05, 28.64], [-3.21, 2.92, 28.79], [-5.87, 8.29, 28.44], [1.17, 2.72, 28.32], [-1.35, 4.75, 28.65], [-4.81, 9.74, 28.38], [-2.33, 7.08, 27.26], [-8.61, 11.47, 27.2], [-9.97, 9.09, 27.5], [-3.97, 4.91, 27.5], [-6.34, 7.64, 26.68], [-2.54, 2.77, 26.6], [-0.11, 0.88, 25.22], [-7.43, 6.61, 25.5], [-1.57, 4.97, 26.48], [1.68, 2.43, 25.96], [-4.24, 3.65, 26.01], [-10.43, 7.93, 25.91], [-4.32, 6.82, 26.03], [-7.71, 9.43, 26.53], [-1.71, 1.97, 25.15], [-6.27, 5.15, 25.24], [-9.1, 6.65, 26.31], [0.15, 4.93, 25.13], [-9.35, 9.47, 25.07], [-3.21, 5.14, 25.04]], "largest_force_eV_per_A": 0.073}, "notes_on_the_results": {"warnings": ["Alone, the slab of SiC has states deep in its gap, as a face that isn't fully reconstructed does. Its bare levels, the dipole and the work may therefore be far from a real surface's, and so may the line-up where the crystals hardly bond.", "Ca₂Ga₂O₅'s bare levels, and so the dipole, are those of its partly filled plane, and may be far from a real surface's. So may the line-up, where the crystals hardly bond.", "The joined cell has rearranged, moving an atom of O in Ca₂Ga₂O₅ by 1.6 Å, and another search could end elsewhere."]}, "run_times": ["structure search with the learned potential PET-MAD and D3 (270 atoms): 1,463 s on 16 vCPUs (AMD EPYC).", "r²SCAN+rVV10 potentials and edges of a bulk crystal in our DFT code, 2 runs (2 to 18 atoms): 6 to 12 s each on 16 vCPUs (AMD EPYC, Intel Xeon).", "HSE06 band edges of a bulk crystal in our DFT code (2 atoms): 8 s on 16 vCPUs (Intel Xeon).", "HSE06 band edges of a bulk crystal in our DFT code (18 atoms): 12 s on 60 vCPUs (AMD EPYC).", "r²SCAN+rVV10 relaxation of a slab in our DFT code, 7 runs (126 to 270 atoms): 168 to 2,209 s each on 16 vCPUs (Intel Xeon).", "r²SCAN+rVV10 single point of a slab in our DFT code, 7 runs (126 to 270 atoms): 52 to 928 s each on 16 vCPUs (Intel Xeon)."]}